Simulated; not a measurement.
{"series": "Single impacts of H on fluorinated monoclinic HfO₂(-111), with 18.3 F per nm², along the normal, aimed at a point 0.1 Å from the highest Hf atom", "what_changes": "the impact's energy", "about": "These values are gathered from the members' own records, and the series may have further members that aren't given here. A pair of members is compared in the methods that have both. The methods disagree on it if two put it in opposite orders, each by more than any stated margin, and it's otherwise too close to tell if one is within that margin. Signs are counted likewise. A percentage is null where the mean size is within the margin. Agreement between methods doesn't show that they're right.", "quantities": [{"quantity": "the share of its energy that the projectile takes away, in %", "methods_and_checks": ["Each value is from one trajectory of a neutral atom into a slab at rest, by Born–Oppenheimer dynamics in VASP in the functional that is named. It hasn't been checked against measurements. The periodic cells are small, which can change what leaves and the damage. Such cells were tested against much larger ones with Ar, on a learned potential. Where either cell lost an atom off its top, both lost as many in about 70%. The counts of broken bonds differed by 28% of their mean. Bonds are judged by distance."], "members": [{"member": "5 eV", "note": "In r²SCAN: The H is reflected, and keeps 4.27 eV (85.4% of its energy). Nothing else leaves within 103 fs. No bond is left broken or new. Its own record lists a doubt.", "r²SCAN": 85.4}, {"member": "25 eV", "note": "In r²SCAN: The H is reflected, and keeps 22.55 eV (90.2% of its energy). Nothing else leaves within 81 fs. No bond is left broken or new.", "r²SCAN": 90.2}]}, {"quantity": "the projectile's greatest depth beneath the host's highest atom, in Å", "methods_and_checks": ["Each value is from one trajectory of a neutral atom into a slab at rest, by Born–Oppenheimer dynamics in VASP in the functional that is named. It hasn't been checked against measurements."], "members": [{"member": "5 eV", "note": "Its own record lists a doubt.", "r²SCAN": -1.38}, {"member": "25 eV", "r²SCAN": -0.49}]}, {"quantity": "the greatest kinetic energy of any of the slab's atoms, in eV", "methods_and_checks": ["Each value is from one trajectory of a neutral atom into a slab at rest, by Born–Oppenheimer dynamics in VASP in the functional that is named. It hasn't been checked against measurements."], "members": [{"member": "5 eV", "note": "Its own record lists a doubt.", "r²SCAN": 0.46}, {"member": "25 eV", "r²SCAN": 1.51}]}, {"quantity": "the potential energy at the step with the greatest force on the projectile, in eV", "methods_and_checks": ["Single points in VASP on structures from one r²SCAN trajectory for each member, counted from the slab at rest and the projectile far away. All the methods share those structures, and what an impact leaves is partly chance, so their agreement doesn't make a jump between members a trend. No such energy has been checked against a measurement."], "members": [{"member": "5 eV", "note": "Its own record lists a doubt.", "r²SCAN": 2.81, "r²SCAN+rVV10": 2.77, "PBEsol": 2.64, "RPBE": 3.15}, {"member": "25 eV", "r²SCAN": 11.68, "r²SCAN+rVV10": 11.65, "PBEsol": 11.54, "RPBE": 11.94}], "agreement": {"margin": 0.2, "all methods": {"on_each_member's_sign": {"agree": 2, "disagree": 0}, "on_each_pair's_order": {"agree": 1, "disagree": 0}}, "r²SCAN+rVV10 against r²SCAN": {"on_each_member's_sign": {"agree": 2, "disagree": 0}, "on_each_pair's_order": {"agree": 1, "disagree": 0}, "mean_difference": -0.035, "mean_absolute_difference_as_percent_of_the_mean_size": 0.5, "mean_absolute_difference_in_changes_between_members_as_percent_of_their_mean_size": 0.1}, "PBEsol against r²SCAN": {"on_each_member's_sign": {"agree": 2, "disagree": 0}, "on_each_pair's_order": {"agree": 1, "disagree": 0}, "mean_difference": -0.155, "mean_absolute_difference_as_percent_of_the_mean_size": 2.1, "mean_absolute_difference_in_changes_between_members_as_percent_of_their_mean_size": 0.3}, "RPBE against r²SCAN": {"on_each_member's_sign": {"agree": 2, "disagree": 0}, "on_each_pair's_order": {"agree": 1, "disagree": 0}, "mean_difference": 0.3, "mean_absolute_difference_as_percent_of_the_mean_size": 4.1, "mean_absolute_difference_in_changes_between_members_as_percent_of_their_mean_size": 0.9}}}]}